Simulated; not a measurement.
{"formula": "NbVSe5", "space_group": "P2_1/m", "property": "Bader charges", "method": {"name": "r²SCAN+rVV10, with Bader's analysis of the density", "program": "our DFT code", "known_error": "In our tests on over 100 crystals, our DFT code's and VASP's mean charges of an element differed by 0.01 e in the median, and by about 0.3 e at most, in perchlorates, where our DFT code's match a calculation with all the electrons."}, "notes": ["Sites are numbered by element in the order of the structure's list, and are given only where an element's atoms differ by 0.05 e or more.", "A Bader charge is not an oxidation state: in a salt it's usually smaller, and in an alloy it also counts how the atoms share the space.", "Our own script averages the atoms' charges, and gives any maximum of the density on a bond between two like atoms of a non-metal or metalloid to those atoms.", "Electrons between the atoms, as in an electride, count as an atom's unless the density has a maximum there.", "The remaining notes are on the crystal's structure and ground state.", "Without a U, r²SCAN+rVV10 can turn an insulating sulfide or selenide with moments into a metal, as r²SCAN did GaV₄S₈ in our tests, though most such metals had no gap in HSE06 either.", "r²SCAN+rVV10 can give a metal moments that are too large, or that the real one lacks, and can choose the wrong order."], "caution": "The crystal's structure or ground state is in some doubt; see the notes after the results.", "values": {"mean_charges_e": {"Nb": 1.65, "V": 1.39, "Se": -0.61}, "charges_of_unlike_sites_e": {"Se1": -0.77, "Se2": -0.29, "Se3": -0.34, "Se4": -0.83, "Se5": -0.81}, "mean_basin_volumes_Å3": {"Nb": 12.9, "V": 10.2, "Se": 25.8}}, "structure": {"cell": {"a": 9.221, "b": 3.509, "c": 10.412, "beta": 115.47}, "sites": [["Nb", "2e", 0.228, 0.25, 0.137], ["V", "2e", 0.9356, 0.25, 0.5945], ["Se", "2e", 0.2662, 0.25, 0.4119], ["Se", "2e", 0.5345, 0.25, 0.7423], ["Se", "2e", 0.6629, 0.25, -0.0076], ["Se", "2e", 0.8466, 0.25, 0.3388], ["Se", "2e", 0.9857, 0.25, 0.8637]], "relaxed_in": "r²SCAN+rVV10", "starting_structure": "a guess, made by putting other elements into another crystal's structure, and relaxing or resizing it with learned potentials"}, "ground_state": {"method": "r²SCAN+rVV10", "program": "our DFT code", "energy_above_hull_meV_per_atom": 0, "magnetic_order": "ferromagnetic", "kind_of_order_is_decided_in_this_method": false}, "notes_on_the_results": {"notes": ["The remaining notes are on the crystal's structure and ground state.", "The magnetic order is undecided, since the lowest states are too close to rank with confidence."]}, "run_times": {"this_property": ["Our DFT code, r²SCAN+rVV10 single point with Bader charges (14 atoms, 336 k-points, spin-polarised): 81 s on 16 vCPUs (AMD EPYC)."]}}